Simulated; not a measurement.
{"material": "R-3m Ge₄As₂Te₇(0001) on Fm-3m PbTe(111)", "family": "junctions of semiconductors and insulators", "design": {"substrate": "PbTe", "film": "Ge4As2Te7", "fit": 1}, "method": "One abrupt interface between two stoichiometric slabs in vacuum, at 0 K, with the film strained to the substrate. Indices are on the axes of each space group's standard setting. Each crystal was relaxed beforehand in r²SCAN+rVV10 in VASP. The learned potential PET-MAD ranked its faces and endings, and with D3 chose the arrangement, and but for magnetic metals and some other magnets set the film's thinning and inner displacements and each slab's far face, which DFT holds as they are. r²SCAN+rVV10 in our DFT code (PAW, 480 eV, dipole correction) relaxed up to 6 Å on each side of the interface, and the same atoms of each slab alone, for up to three pairs of endings. The values are those of the pair with the highest work of separation less the cost of its two cuts, which is the potential's less what the bare slabs gain in DFT. Band edges are those of the unstrained bulk crystals in HSE06, plus any spin–orbit shift, lined up by the atoms' potentials in each slab's middle, and followed to the interface along any field there. The spin–orbit shifts of PbTe and Ge₄As₂Te₇ are HSE06's own, on that build. They're how far the whole zone's edges move, against the mean potential, when the coupling is turned on.", "check_against_measurements": {"summary": "The valence offsets were compared with published measurements on 103 pairs, whatever face was measured, and the conduction offsets on 40, many of them derived from measured gaps. They were 0.91 and 0.93 eV off (root mean square). Half of the valence offsets were within 0.38 eV, but 19 missed by over 1 eV, and the worst by 3.9 eV. Sorted afterwards, those with a face that is said to be made neutral by a partly filled plane, or with a warning of a field, did no better than predicting no change, and those with a gap of over 6 eV were about 1.2 eV off. The work and the dipole are unchecked. About a fifth of the library was added after this comparison: most of its magnets, ordered alloys and semimetals, every crystal of over 24 atoms, and those with Pr, Nd or a noble gas.", "properties": {"valence offset": {"bar": "missed, with a mean error in a change of 0.92 eV, against a bar of 0.35 and 1.76 for predicting no change", "least_change_taken_as_resolved": "0.95 eV"}, "conduction offset": {"bar": "missed, with a mean error in a change of 0.70 eV, against a bar of 0.35 and 1.42 for predicting no change", "least_change_taken_as_resolved": "0.95 eV"}}}, "known_limit": "Our DFT code often warns that a k-mesh, which is shifted off Γ, lacks the crystal's symmetry. For 107 bulk crystals with that warning, the HSE06 gaps were within 0.1 eV of VASP's. Its effect on the slabs is untested.", "warnings": ["Nothing tests how far the two crystals would react in time, or whether this interface could be grown. Other faces, endings or oxygen contents can give very different values."], "caution": "Some of these results are doubtful; see the notes after them.", "substrate": {"formula": "PbTe", "space_group": "Fm-3m", "lattice_lengths_A": [6.508, 6.508, 6.508], "face": "(111)", "cells_in_the_ending": 2, "outer_planes_before_relaxing": "Pb, Te₂ at 1.9 Å", "on_the_relaxed_bare_face": "each element's outermost atom lies at a depth of 0.0 Å for Pb and 1.4 Å for Te", "hse06_gap_eV": 0.2, "r2scan_rvv10_gap_without_spin_orbit_coupling_eV": 1.03, "spin_orbit_coupling_included": true, "bare_ionisation_energy_eV": 4.28, "bare_electron_affinity_eV": 4.08}, "film": {"formula": "Ge4As2Te7", "space_group": "R-3m", "lattice_lengths_A": [4.142, 4.142, 70.963], "face": "(0001)", "cells_in_the_ending": 1, "outer_planes_before_relaxing": "Te, As at 1.5 Å", "on_the_relaxed_bare_face": "each element's outermost atom lies at a depth of 0.0 Å for Te, 1.6 Å for As and 5.2 Å for Ge", "note": "The lattice lengths are the unstrained crystal's, and the bare levels the strained film's.", "hse06_gap_eV": 0.12, "r2scan_rvv10_gap_without_spin_orbit_coupling_eV": 0.11, "spin_orbit_coupling_included": true, "bare_ionisation_energy_eV": 4.26, "bare_electron_affinity_eV": 4.14}, "fit": "8 cells of Ge₄As₂Te₇(0001) on 6 of PbTe(111), with [1-210] along [1-21], in 110.0 Å² and 176 atoms; the film is strained by −3.8% and −3.8% in the plane and +3.8% along its normal", "values": {"valence_offset_eV": 0.07, "conduction_offset_eV": -0.01, "work_of_separation_J_per_m2": 0.28, "shortest_distance_across_A": 3.27, "interface_dipole_eV": 0.05, "alignment": "between types I and II, as the two conduction edges are nearly level"}, "standard_errors": {}, "definitions": {"valence_offset_eV": "The film's valence edge less the substrate's.", "conduction_offset_eV": "The film's conduction edge less the substrate's.", "work_of_separation_J_per_m2": "The energy to part the interface into two relaxed slabs, with the film still strained.", "shortest_distance_across_A": "The shortest distance between an atom of the substrate and one of the film.", "interface_dipole_eV": "How far joining raises the film's levels against the substrate's, from where a common vacuum level puts them."}, "search": ["the learned potential PET-MAD, with D3's dispersion, relaxed 32 placings, and has a work of separation of 0.34 J/m² for this one", "PbTe(111) is made neutral by a partly filled outer plane, and ends, before relaxing and in 2 cells of its face, in Pb, Te₂ at 1.9 Å", "Ge₄As₂Te₇ ends, before relaxing and in one cell of its face, in Te, As at 1.5 Å"], "other_endings": [], "bonding": "shortest distance across 3.27 Å (Te–Pb, the film's atom first); contacts within 1.17 times their covalent radii and 0.7 Å of both atoms' shortest: Te–Pb 0.9 per nm² at 3.27 Å", "structure": {"cell_A": [[0.0, 7.97, 0.0], [-13.805, 0.0, 0.0], [0.0, 0.0, 60.48]], "symbols": "Pb Te Te Pb Pb Te Te Pb Pb Te Te Pb Pb Te Te Pb Pb Te Te Pb Pb Te Te Pb Pb Te Te Pb Pb Te Te Pb Pb Te Te Pb Pb Te Te Pb Pb Te Te Pb Pb Te Te Pb Pb Te Te Pb Pb Te Te Pb Pb Te Te Pb Pb Te Te Pb Pb Te Te Pb Pb Te Te Pb Te As Te Ge Te Ge Te Ge Te Ge Te As Te Te As Te Ge Te Ge Te Ge Te Ge Te As Te Te As Te Ge Te Ge Te Ge Te Ge Te As Te Te As Te Ge Te Ge Te Ge Te Ge Te As Te Te As Te Ge Te Ge Te Ge Te Ge Te As Te Te As Te Ge Te Ge Te Ge Te Ge Te As Te Te As Te Ge Te Ge Te Ge Te Ge Te As Te Te As Te Ge Te Ge Te Ge Te Ge Te As Te", "substrate_atoms": 72, "positions_from_the_learned_potential_A": [[-9.19, 0.08, 7.26], [-6.9, 6.65, 8.73], [-9.21, 2.64, 8.74], [-6.9, 1.4, 10.5], [-4.59, 5.35, 10.82], [-9.2, 0.0, 12.55], [-6.9, 3.99, 12.55], [-9.2, 2.66, 14.43], [-6.9, 6.64, 14.43], [-6.9, 1.33, 16.31], [-4.6, 5.31, 16.31], [-6.9, 3.99, 18.19], [-9.2, 7.97, 18.19], [-9.2, 2.66, 20.07], [-6.9, 6.64, 20.07], [-9.2, 5.31, 21.95], [-6.9, 1.33, 21.95], [-6.9, 4.02, 23.77], [-9.21, 7.95, 23.82], [-6.86, 6.65, 25.59], [-9.19, 2.58, 25.88], [-9.16, 5.43, 27.38], [-6.9, 1.33, 27.64], [-6.98, 4.0, 29.04], [-4.59, 0.08, 7.26], [-2.29, 6.65, 8.73], [-4.61, 2.64, 8.74], [-2.3, 1.4, 10.5], [-13.8, 5.35, 10.82], [-4.6, 0.0, 12.55], [-2.3, 3.99, 12.55], [-4.6, 2.66, 14.43], [-2.3, 6.64, 14.43], [-2.3, 1.33, 16.31], [-0.0, 5.31, 16.31], [-2.3, 3.99, 18.19], [-4.6, 7.97, 18.19], [-4.6, 2.66, 20.07], [-2.3, 6.64, 20.07], [-4.6, 5.31, 21.95], [-2.3, 1.33, 21.95], [-2.3, 3.98, 23.75], [-4.57, 0.0, 23.78], [-2.29, 6.6, 25.59], [-4.62, 2.59, 25.88], [-4.59, 5.32, 27.65], [-2.31, 1.2, 27.47], [-2.36, 3.74, 29.09], [-13.79, 0.08, 7.26], [-11.5, 6.65, 8.73], [-0.01, 2.64, 8.74], [-11.5, 1.4, 10.5], [-9.2, 5.35, 10.82], [0.0, 0.0, 12.55], [-11.5, 3.99, 12.55], [0.0, 2.66, 14.43], [-11.5, 6.64, 14.43], [-11.5, 1.33, 16.31], [-9.2, 5.31, 16.31], [-11.5, 3.99, 18.19], [0.0, 0.0, 18.19], [0.0, 2.66, 20.07], [-11.5, 6.64, 20.07], [0.0, 5.31, 21.95], [-11.5, 1.33, 21.95], [-11.51, 4.02, 23.78], [-0.02, 7.97, 23.8], [-11.53, 6.64, 25.6], [-13.8, 2.59, 25.9], [-0.07, 5.31, 27.68], [-11.5, 1.35, 27.66], [-11.4, 4.05, 29.0], [-5.52, 3.32, 53.22], [-3.22, 7.3, 51.61], [-4.37, 1.33, 49.71], [-5.53, 7.3, 47.99], [-3.22, 7.31, 46.12], [-4.37, 1.32, 44.36], [-5.52, 7.3, 42.52], [-3.22, 7.3, 40.71], [-4.37, 1.33, 38.93], [-2.07, 1.33, 37.08], [-3.21, 7.3, 35.35], [-4.35, 1.27, 33.45], [-2.05, 5.4, 31.91], [-2.07, 1.33, 53.22], [-13.58, 5.3, 51.61], [-0.92, 7.31, 49.71], [-2.07, 5.31, 47.99], [-13.58, 5.31, 46.12], [-0.92, 7.3, 44.36], [-2.07, 5.31, 42.52], [-13.58, 5.31, 40.71], [-0.92, 7.31, 38.93], [-12.42, 7.3, 37.08], [-13.57, 5.32, 35.34], [-0.85, 7.33, 33.47], [-12.52, 3.28, 31.91], [-5.52, 7.31, 53.22], [-3.22, 3.31, 51.61], [-4.37, 5.31, 49.71], [-5.53, 3.31, 47.99], [-3.22, 3.32, 46.12], [-4.37, 5.3, 44.36], [-5.52, 3.32, 42.52], [-3.22, 3.31, 40.71], [-4.37, 5.31, 38.93], [-2.07, 5.31, 37.08], [-3.24, 3.32, 35.35], [-4.38, 5.35, 33.47], [-2.05, 1.33, 31.84], [-2.07, 5.31, 53.22], [-13.58, 1.32, 51.61], [-0.92, 3.32, 49.71], [-2.07, 1.32, 47.99], [-13.58, 1.33, 46.12], [-0.92, 3.31, 44.36], [-2.07, 1.33, 42.52], [-13.58, 1.32, 40.71], [-0.92, 3.32, 38.93], [-12.42, 3.32, 37.08], [-13.56, 1.35, 35.36], [-0.99, 3.3, 33.51], [-12.42, 7.29, 31.8], [-12.43, 3.32, 53.22], [-10.13, 7.3, 51.61], [-11.27, 1.33, 49.71], [-12.43, 7.3, 47.99], [-10.12, 7.31, 46.12], [-11.28, 1.32, 44.36], [-12.43, 7.3, 42.52], [-10.13, 7.3, 40.71], [-11.28, 1.33, 38.93], [-8.97, 1.33, 37.08], [-10.13, 7.3, 35.32], [-11.24, 1.27, 33.43], [-8.99, 5.3, 31.8], [-8.97, 1.33, 53.22], [-6.67, 5.3, 51.61], [-7.82, 7.31, 49.71], [-8.98, 5.31, 47.99], [-6.67, 5.31, 46.12], [-7.82, 7.3, 44.36], [-8.97, 5.31, 42.52], [-6.67, 5.31, 40.71], [-7.82, 7.31, 38.93], [-5.52, 7.3, 37.08], [-6.68, 5.32, 35.32], [-7.79, 7.32, 33.4], [-5.43, 3.29, 31.85], [-12.43, 7.31, 53.22], [-10.13, 3.31, 51.61], [-11.27, 5.31, 49.71], [-12.43, 3.31, 47.99], [-10.12, 3.32, 46.12], [-11.28, 5.3, 44.36], [-12.43, 3.32, 42.52], [-10.13, 3.31, 40.71], [-11.28, 5.31, 38.93], [-8.97, 5.31, 37.08], [-10.11, 3.32, 35.31], [-11.3, 5.31, 33.44], [-8.98, 1.35, 31.78], [-8.97, 5.31, 53.22], [-6.67, 1.32, 51.61], [-7.82, 3.32, 49.71], [-8.98, 1.32, 47.99], [-6.67, 1.33, 46.12], [-7.82, 3.31, 44.36], [-8.97, 1.33, 42.52], [-6.67, 1.32, 40.71], [-7.82, 3.32, 38.93], [-5.52, 3.32, 37.08], [-6.67, 1.32, 35.32], [-7.86, 3.31, 33.43], [-5.52, 7.3, 31.79]], "relaxed_positions_A": [[-9.19, 0.08, 7.26], [-6.9, 6.65, 8.73], [-9.21, 2.64, 8.74], [-6.9, 1.4, 10.5], [-4.59, 5.35, 10.82], [-9.2, 0.0, 12.55], [-6.9, 3.99, 12.55], [-9.2, 2.66, 14.43], [-6.9, 6.64, 14.43], [-6.9, 1.33, 16.31], [-4.6, 5.31, 16.31], [-6.9, 3.99, 18.19], [-9.2, 7.97, 18.19], [-9.2, 2.66, 20.07], [-6.9, 6.64, 20.07], [-9.2, 5.31, 21.95], [-6.9, 1.33, 21.95], [-6.9, 4.0, 23.8], [-9.2, 7.98, 23.83], [-6.87, 6.64, 25.53], [-9.2, 2.59, 25.85], [-9.17, 5.48, 27.43], [-6.91, 1.31, 27.64], [-6.98, 3.98, 28.95], [-4.59, 0.08, 7.26], [-2.29, 6.65, 8.73], [-4.61, 2.64, 8.74], [-2.3, 1.4, 10.5], [-13.8, 5.35, 10.82], [-4.6, 0.0, 12.55], [-2.3, 3.99, 12.55], [-4.6, 2.66, 14.43], [-2.3, 6.64, 14.43], [-2.3, 1.33, 16.31], [0.0, 5.31, 16.31], [-2.3, 3.99, 18.19], [-4.6, 7.97, 18.19], [-4.6, 2.66, 20.07], [-2.3, 6.64, 20.07], [-4.6, 5.31, 21.95], [-2.3, 1.33, 21.95], [-2.3, 3.98, 23.8], [-4.58, 0.02, 23.81], [-2.3, 6.6, 25.53], [-4.61, 2.58, 25.86], [-4.59, 5.36, 27.66], [-2.31, 1.19, 27.52], [-2.33, 3.76, 28.98], [-13.79, 0.08, 7.26], [-11.5, 6.65, 8.73], [-0.01, 2.64, 8.74], [-11.5, 1.4, 10.5], [-9.2, 5.35, 10.82], [0.0, 0.0, 12.55], [-11.5, 3.99, 12.55], [0.0, 2.66, 14.43], [-11.5, 6.64, 14.43], [-11.5, 1.33, 16.31], [-9.2, 5.31, 16.31], [-11.5, 3.99, 18.19], [0.0, 0.0, 18.19], [0.0, 2.66, 20.07], [-11.5, 6.64, 20.07], [0.0, 5.31, 21.95], [-11.5, 1.33, 21.95], [-11.51, 4.01, 23.81], [-0.01, 7.99, 23.81], [-11.53, 6.64, 25.54], [-13.8, 2.58, 25.87], [-0.05, 5.36, 27.66], [-11.49, 1.33, 27.65], [-11.41, 4.03, 28.91], [-5.53, 3.32, 53.21], [-3.23, 7.3, 51.6], [-4.38, 1.33, 49.7], [-5.53, 7.3, 47.97], [-3.23, 7.31, 46.11], [-4.38, 1.32, 44.34], [-5.53, 7.3, 42.51], [-3.23, 7.3, 40.7], [-4.38, 1.33, 38.91], [-2.08, 1.33, 37.06], [-3.23, 7.3, 35.33], [-4.32, 1.3, 33.43], [-2.07, 5.39, 31.9], [-2.08, 1.33, 53.21], [-13.58, 5.3, 51.6], [-0.92, 7.31, 49.7], [-2.08, 5.31, 47.97], [-13.58, 5.31, 46.11], [-0.93, 7.3, 44.34], [-2.08, 5.31, 42.51], [-13.58, 5.31, 40.7], [-0.93, 7.31, 38.91], [-12.43, 7.3, 37.06], [-13.59, 5.32, 35.34], [-0.85, 7.32, 33.45], [-12.53, 3.28, 31.89], [-5.53, 7.3, 53.21], [-3.23, 3.31, 51.6], [-4.38, 5.31, 49.7], [-5.53, 3.31, 47.97], [-3.23, 3.32, 46.11], [-4.38, 5.3, 44.34], [-5.53, 3.32, 42.51], [-3.23, 3.31, 40.7], [-4.38, 5.31, 38.91], [-2.08, 5.31, 37.06], [-3.26, 3.32, 35.35], [-4.35, 5.35, 33.44], [-2.08, 1.34, 31.84], [-2.08, 5.31, 53.21], [-13.58, 1.32, 51.6], [-0.92, 3.32, 49.7], [-2.08, 1.32, 47.97], [-13.58, 1.33, 46.11], [-0.93, 3.31, 44.34], [-2.08, 1.33, 42.51], [-13.58, 1.32, 40.7], [-0.93, 3.32, 38.91], [-12.43, 3.32, 37.06], [-13.59, 1.35, 35.35], [-0.94, 3.3, 33.49], [-12.44, 7.29, 31.8], [-12.43, 3.32, 53.21], [-10.13, 7.3, 51.6], [-11.28, 1.33, 49.7], [-12.43, 7.3, 47.97], [-10.13, 7.31, 46.11], [-11.28, 1.32, 44.34], [-12.43, 7.3, 42.51], [-10.13, 7.3, 40.7], [-11.28, 1.33, 38.91], [-8.98, 1.33, 37.06], [-10.14, 7.3, 35.31], [-11.21, 1.28, 33.4], [-9.01, 5.31, 31.79], [-8.98, 1.33, 53.21], [-6.68, 5.3, 51.6], [-7.83, 7.31, 49.7], [-8.98, 5.31, 47.97], [-6.68, 5.31, 46.11], [-7.83, 7.3, 44.34], [-8.98, 5.31, 42.51], [-6.68, 5.31, 40.7], [-7.83, 7.31, 38.91], [-5.53, 7.3, 37.06], [-6.7, 5.32, 35.31], [-7.77, 7.32, 33.39], [-5.48, 3.29, 31.85], [-12.43, 7.3, 53.21], [-10.13, 3.31, 51.6], [-11.28, 5.31, 49.7], [-12.43, 3.31, 47.97], [-10.13, 3.32, 46.11], [-11.28, 5.3, 44.34], [-12.43, 3.32, 42.51], [-10.13, 3.31, 40.7], [-11.28, 5.31, 38.91], [-8.98, 5.31, 37.06], [-10.14, 3.32, 35.31], [-11.26, 5.31, 33.4], [-9.0, 1.34, 31.77], [-8.98, 5.31, 53.21], [-6.68, 1.32, 51.6], [-7.83, 3.32, 49.7], [-8.98, 1.32, 47.97], [-6.68, 1.33, 46.11], [-7.83, 3.31, 44.34], [-8.98, 1.33, 42.51], [-6.68, 1.32, 40.7], [-7.83, 3.32, 38.91], [-5.53, 3.32, 37.06], [-6.7, 1.32, 35.31], [-7.82, 3.31, 33.38], [-5.53, 7.3, 31.8]], "largest_force_eV_per_A": 0.027}, "notes_on_the_results": {"warnings": ["PbTe's bare levels, and so the dipole, are those of its partly filled plane, and may be far from a real surface's. So may the line-up, where the crystals hardly bond.", "Spin–orbit coupling may close or invert PbTe's gap, so its edges may be out by a few tenths of an eV.", "Spin–orbit coupling may close or invert Ge₄As₂Te₇'s gap, so its edges may be out by a few tenths of an eV.", "The comparison with measurements had no search of the whole zone, and took every spin–orbit shift from r²SCAN, so it doesn't test how the edges of PbTe and Ge₄As₂Te₇ are found here."]}, "run_times": ["structure search with the learned potential PET-MAD and D3 (176 atoms): 212 s on 16 vCPUs (AMD EPYC).", "r²SCAN+rVV10 potentials and edges of a bulk crystal in our DFT code, 2 runs (2 to 13 atoms): 8 s each on 16 vCPUs (AMD EPYC, Intel Xeon).", "HSE06 band edges of a bulk crystal in our DFT code, 2 runs (2 to 13 atoms): 7 to 43 s each on 16 vCPUs (AMD EPYC).", "r²SCAN+rVV10 relaxation of a slab in our DFT code, 3 runs (72 to 176 atoms): 68 to 944 s each on 16 vCPUs (AMD EPYC, Intel Xeon).", "r²SCAN+rVV10 single point of a slab in our DFT code, 3 runs (72 to 176 atoms): 69 to 578 s each on 16 vCPUs (AMD EPYC, Intel Xeon).", "HSE06 band edges of PbTe, at listed points and over the zone, in our DFT code (2 atoms): 8 s on 16 vCPUs (AMD EPYC).", "HSE06 band edges of PbTe over the zone, without and with spin–orbit coupling, each started from r²SCAN, in our DFT code (2 atoms): 23 s on 16 vCPUs (Intel Xeon).", "HSE06 band edges of Ge₄As₂Te₇, at listed points and over the zone, in our DFT code (13 atoms): 103 s on 16 vCPUs (AMD EPYC).", "HSE06 band edges of Ge₄As₂Te₇ over the zone, without and with spin–orbit coupling, each started from r²SCAN, in our DFT code (13 atoms): 436 s on 16 vCPUs (Intel Xeon)."]}